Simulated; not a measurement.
{"material": "Pnma GdScO₃(110) on P6₃mc ZnO(10-10)", "family": "junctions of semiconductors and insulators", "design": {"substrate": "ZnO", "film": "GdScO3", "fit": 1}, "method": "One abrupt interface between two stoichiometric slabs in vacuum, at 0 K, with the film strained to the substrate. Indices are on the axes of each space group's standard setting. Each crystal was relaxed beforehand in r²SCAN+rVV10 in VASP. The learned potential PET-MAD ranked its faces and endings, and with D3 chose the arrangement, and but for magnetic metals and some other magnets set the film's thinning and inner displacements and each slab's far face, which DFT holds as they are. r²SCAN+rVV10 in our DFT code (PAW, 480 eV, dipole correction) relaxed up to 6 Å on each side of the interface, and the same atoms of each slab alone, for up to three pairs of endings. The values are those of the pair with the highest work of separation less the cost of its two cuts, which is the potential's less what the bare slabs gain in DFT. Band edges are those of the unstrained bulk crystals in HSE06, plus any spin–orbit shift from r²SCAN in VASP, lined up by the atoms' potentials in each slab's middle, and followed to the interface along any field there.", "check_against_measurements": {"summary": "The valence offsets were compared with published measurements on 103 pairs, whatever face was measured, and the conduction offsets on 40, many of them derived from measured gaps. They were 0.91 and 0.93 eV off (root mean square). Half of the valence offsets were within 0.38 eV, but 19 missed by over 1 eV, and the worst by 3.9 eV. Sorted afterwards, those with a face that is said to be made neutral by a partly filled plane, or with a warning of a field, did no better than predicting no change, and those with a gap of over 6 eV were about 1.2 eV off. The work and the dipole are unchecked. About a fifth of the library was added after this comparison: most of its magnets, ordered alloys and semimetals, every crystal of over 24 atoms, and those with Pr, Nd or a noble gas.", "properties": {"valence offset": {"bar": "missed, with a mean error in a change of 0.92 eV, against a bar of 0.35 and 1.76 for predicting no change", "least_change_taken_as_resolved": "0.95 eV"}, "conduction offset": {"bar": "missed, with a mean error in a change of 0.70 eV, against a bar of 0.35 and 1.42 for predicting no change", "least_change_taken_as_resolved": "0.95 eV"}}}, "known_limit": "Where our DFT code holds a lanthanide's 4f shell in the core, it uses pslibrary's PAW files with an added f projector. That projector was set by agreement with VASP, so a repeat in VASP isn't wholly independent.", "warnings": ["The 4f electrons of Gd are held in the core, as for a trivalent atom, by pslibrary's PAW files with an added f projector that was set by agreement with VASP.", "Nothing tests how far the two crystals would react in time, or whether this interface could be grown. Other faces, endings or oxygen contents can give very different values."], "caution": "Some of these results are doubtful; see the notes after them.", "substrate": {"formula": "ZnO", "space_group": "P6_3mc", "lattice_lengths_A": [3.232, 3.232, 5.202], "face": "(10-10)", "cells_in_the_ending": 1, "outer_planes_before_relaxing": "ZnO, ZnO at 0.9 Å, ZnO at 2.8 Å", "on_the_relaxed_bare_face": "each element's outermost atom lies at a depth of 0.0 Å for O and 0.3 Å for Zn", "hse06_gap_eV": 2.52, "r2scan_rvv10_gap_without_spin_orbit_coupling_eV": 1.19, "spin_orbit_coupling_included": true, "bare_ionisation_energy_eV": 7.07, "bare_electron_affinity_eV": 4.55}, "film": {"formula": "GdScO3", "space_group": "Pnma", "lattice_lengths_A": [5.74, 7.91, 5.451], "face": "(110)", "cells_in_the_ending": 1, "outer_planes_before_relaxing": "O₂, GdO at 0.7 Å, Sc₂ at 1.4 Å, GdO at 2.1 Å (the cut goes through a plane of GdO₃, and leaves it partly filled, with O₂)", "on_the_relaxed_bare_face": "each element's outermost atom lies at a depth of 0.0 Å for O, 0.5 Å for Gd and 1.2 Å for Sc", "note": "The lattice lengths are the unstrained crystal's, and the bare levels the strained film's.", "hse06_gap_eV": 6.28, "r2scan_rvv10_gap_without_spin_orbit_coupling_eV": 5.03, "spin_orbit_coupling_included": true, "bare_ionisation_energy_eV": 7.31, "bare_electron_affinity_eV": 1.02}, "fit": "1 cell of GdScO₃(110) on 3 of ZnO(10-10), with [001] along [0001], in 50.4 Å² and 176 atoms; the film is strained by −0.8% and −4.6% in the plane and +2.1% along its normal", "values": {"valence_offset_eV": -1.02, "conduction_offset_eV": 2.74, "work_of_separation_J_per_m2": 1.65, "shortest_distance_across_A": 1.96, "interface_dipole_eV": -0.79, "alignment": "straddling (type I), with the lower conduction edge in ZnO and the higher valence edge in ZnO"}, "standard_errors": {"work_of_separation_J_per_m2": 0.1, "valence_offset_eV": 0.64, "conduction_offset_eV": 0.64, "interface_dipole_eV": 0.25, "shortest_distance_across_A": 0.02}, "definitions": {"valence_offset_eV": "The film's valence edge less the substrate's.", "conduction_offset_eV": "The film's conduction edge less the substrate's.", "work_of_separation_J_per_m2": "The energy to part the interface into two relaxed slabs, with the film still strained.", "shortest_distance_across_A": "The shortest distance between an atom of the substrate and one of the film.", "interface_dipole_eV": "How far joining raises the film's levels against the substrate's, from where a common vacuum level puts them.", "standard_errors": "Rough allowances for tied endings, a field in a slab, charge in r²SCAN's bands or a semimetal's gap on the k-mesh. They aren't statistical, and leave out the method's own error."}, "search": ["the learned potential PET-MAD, with D3's dispersion, relaxed 32 placings of 2 pairs of endings, and has a work of separation of 1.69 J/m² for this one", "ZnO ends, before relaxing and in one cell of its face, in ZnO, ZnO at 0.9 Å, ZnO at 2.8 Å", "GdScO₃ ends, before relaxing and in one cell of its face, in O₂, GdO at 0.7 Å, Sc₂ at 1.4 Å, GdO at 2.1 Å (the cut goes through a plane of GdO₃, and leaves it partly filled, with O₂)", "the potential has no spin, and was given Y in place of Gd"], "other_endings": ["in the same DFT with GdScO₃ ending in Gd, O₂ at 0.4 Å, O at 0.9 Å, Sc₂ at 1.5 Å (the cut goes through a plane of GdO₄, and leaves it partly filled, with O₂), which ranks 0.08 J/m² behind: valence offset +0.25 eV, conduction offset +4.02 eV, dipole −1.28 eV and work of separation 1.44 J/m², with a bare ionisation energy of 5.54 eV for GdScO₃ and O–Zn nearest across (its joined cell's furthest atom, of O, moved 0.78 Å)", "another pair of endings ties with the first, in this ranking or in the potential's alone, so its values could have come first"], "bonding": "shortest distance across 1.96 Å (O–Zn, the film's atom first); contacts within 1.17 times their covalent radii and 0.7 Å of both atoms' shortest: O–Zn 5.9 per nm² at 1.96–2.12 Å, Sc–O 2.0 per nm² at 2.11 Å, Gd–O 2.0 per nm² at 2.19 Å", "structure": {"cell_A": [[0.0, 5.202, 0.0], [-9.696, 0.0, 0.0], [0.0, 0.0, 53.76]], "symbols": "Zn O Zn O Zn O Zn O Zn O Zn O Zn O Zn O Zn O Zn O Zn O Zn O Zn O Zn O Zn O Zn O Zn O Zn O Zn O Zn O Zn O Zn O Zn O Zn O Zn O Zn O Zn O Zn O Zn O Zn O Zn O Zn O Zn O Zn O Zn O Zn O Zn O Zn O Zn O Zn O Zn O Zn O Zn O Zn O Zn O Zn O Zn O Zn O O O Gd O Sc Sc O Gd O O O O Gd O Sc Sc O Gd O O O O Gd O Sc Sc O Gd O O O O Gd O Sc Sc O Gd O O O O Gd O Sc Sc O Gd O O O O Gd O Sc Sc O Gd O O O O Gd O Sc Sc O Gd O O O O Gd O Sc Sc O Gd O O", "substrate_atoms": 96, "positions_from_the_learned_potential_A": [[-4.86, 5.03, 6.84], [-4.85, 3.22, 6.52], [-3.23, 2.61, 7.32], [-3.24, 0.64, 7.45], [-3.23, 5.19, 9.35], [-3.23, 3.23, 9.28], [-4.85, 2.62, 10.19], [-4.85, 0.64, 10.22], [-4.85, 0.0, 12.08], [-4.85, 3.23, 12.08], [-3.23, 2.6, 13.01], [-3.23, 0.63, 13.01], [-3.23, 0.0, 14.88], [-3.23, 3.23, 14.88], [-4.85, 2.6, 15.81], [-4.85, 0.63, 15.81], [-4.85, 0.0, 17.68], [-4.85, 3.23, 17.68], [-3.23, 2.6, 18.61], [-3.23, 0.63, 18.61], [-3.23, 0.0, 20.48], [-3.23, 3.23, 20.48], [-4.85, 2.6, 21.41], [-4.85, 0.63, 21.41], [-4.85, 0.04, 23.28], [-4.85, 3.26, 23.26], [-6.5, 2.62, 24.1], [-6.49, 0.66, 24.16], [-3.12, 0.17, 26.0], [-3.07, 3.41, 25.9], [-4.84, 3.05, 26.59], [-4.78, 1.07, 26.59], [-1.62, 5.03, 6.84], [-1.62, 3.22, 6.52], [-0.0, 2.61, 7.32], [-0.01, 0.64, 7.45], [-0.0, 5.19, 9.35], [-0.0, 3.23, 9.28], [-1.62, 2.62, 10.19], [-1.62, 0.64, 10.22], [-1.62, 0.0, 12.08], [-1.62, 3.23, 12.08], [-0.0, 2.6, 13.01], [-0.0, 0.63, 13.01], [-0.0, 0.0, 14.88], [-0.0, 3.23, 14.88], [-1.62, 2.6, 15.81], [-1.62, 0.63, 15.81], [-1.62, 0.0, 17.68], [-1.62, 3.23, 17.68], [-0.0, 2.6, 18.61], [-0.0, 0.63, 18.61], [-0.0, 0.0, 20.48], [-0.0, 3.23, 20.48], [-1.62, 2.6, 21.41], [-1.62, 0.63, 21.41], [-1.55, 5.19, 23.26], [-1.53, 3.22, 23.26], [-3.19, 2.64, 24.09], [-3.18, 0.68, 24.12], [-0.01, 5.08, 26.21], [-9.69, 3.08, 26.27], [-1.71, 2.64, 27.07], [-1.62, 0.53, 27.25], [-8.09, 5.03, 6.84], [-8.08, 3.22, 6.52], [-6.47, 2.61, 7.32], [-6.47, 0.64, 7.45], [-6.47, 5.19, 9.35], [-6.47, 3.23, 9.28], [-8.08, 2.62, 10.19], [-8.08, 0.64, 10.22], [-8.08, 0.0, 12.08], [-8.08, 3.23, 12.08], [-6.46, 2.6, 13.01], [-6.46, 0.63, 13.01], [-6.46, 0.0, 14.88], [-6.46, 3.23, 14.88], [-8.08, 2.6, 15.81], [-8.08, 0.63, 15.81], [-8.08, 0.0, 17.68], [-8.08, 3.23, 17.68], [-6.46, 2.6, 18.61], [-6.46, 0.63, 18.61], [-6.46, 0.0, 20.48], [-6.46, 3.23, 20.48], [-8.08, 2.6, 21.41], [-8.08, 0.63, 21.41], [-8.13, 0.0, 23.29], [-8.16, 3.23, 23.27], [-9.69, 2.56, 24.32], [-0.02, 0.58, 24.33], [-6.52, 0.13, 26.07], [-6.61, 3.35, 25.92], [-7.94, 2.38, 26.97], [-8.14, 0.47, 27.08], [-5.5, 1.65, 47.24], [-3.78, 4.28, 46.73], [-5.88, 3.63, 46.72], [-7.9, 4.82, 46.57], [-9.01, 3.45, 45.76], [-4.27, 0.88, 45.99], [-0.84, 2.2, 45.52], [-2.56, 3.55, 45.03], [-7.28, 2.76, 45.02], [-5.61, 5.11, 44.79], [-4.45, 2.49, 44.61], [-2.76, 0.4, 44.48], [-7.63, 0.67, 44.56], [-9.63, 4.61, 44.27], [-1.01, 1.1, 43.7], [-5.88, 3.49, 43.54], [-2.08, 2.67, 42.97], [-4.01, 1.09, 42.73], [-8.91, 1.7, 42.8], [-7.35, 4.54, 42.51], [-6.04, 1.94, 42.28], [-4.47, 4.23, 42.18], [-9.41, 3.74, 42.11], [-1.6, 0.06, 41.87], [-2.69, 3.6, 41.27], [-7.54, 1.0, 41.27], [-3.77, 1.97, 40.65], [-5.71, 3.48, 40.41], [-0.91, 2.93, 40.33], [-9.0, 0.05, 40.13], [-7.75, 2.62, 40.03], [-6.12, 0.35, 39.84], [-1.35, 0.87, 39.75], [-3.28, 4.55, 39.51], [-4.36, 1.0, 38.9], [-9.21, 3.6, 38.9], [-5.45, 2.64, 38.28], [-7.38, 1.13, 38.04], [-2.61, 1.64, 37.95], [-0.98, 4.58, 37.76], [-9.42, 1.95, 37.67], [-7.82, 4.26, 37.46], [-3.02, 3.72, 37.38], [-4.96, 0.02, 37.14], [-6.04, 3.6, 36.52], [-1.19, 1.0, 36.53], [-7.11, 1.97, 35.91], [-9.05, 3.48, 35.67], [-4.25, 2.93, 35.59], [-2.65, 0.05, 35.38], [-1.4, 2.62, 35.29], [-9.46, 0.35, 35.1], [-4.69, 0.87, 35.01], [-6.63, 4.55, 34.77], [-7.71, 1.0, 34.15], [-2.86, 3.6, 34.15], [-8.78, 2.67, 33.56], [-0.97, 1.13, 33.27], [-5.91, 1.63, 33.26], [-4.35, 4.55, 33.11], [-3.01, 1.94, 32.89], [-1.47, 4.27, 32.67], [-6.39, 3.7, 32.74], [-8.33, 0.09, 32.43], [-9.39, 3.67, 31.73], [-4.5, 0.93, 31.87], [-0.69, 1.98, 31.04], [-2.67, 3.32, 30.88], [-7.62, 2.99, 31.01], [-6.01, 0.05, 30.72], [-4.75, 2.59, 30.7], [-3.11, 0.22, 30.33], [-8.03, 0.97, 30.32], [-0.02, 4.73, 29.97], [-1.44, 0.77, 29.32], [-6.14, 3.52, 29.62], [-2.48, 2.48, 28.86], [-4.63, 1.0, 28.75], [-6.74, 1.9, 28.69], [-4.92, 4.12, 28.23]], "relaxed_positions_A": [[-4.86, 5.03, 6.84], [-4.85, 3.22, 6.52], [-3.23, 2.61, 7.32], [-3.24, 0.64, 7.45], [-3.23, 5.19, 9.35], [-3.23, 3.23, 9.28], [-4.85, 2.62, 10.19], [-4.85, 0.64, 10.22], [-4.85, 0.0, 12.08], [-4.85, 3.23, 12.08], [-3.23, 2.6, 13.01], [-3.23, 0.63, 13.01], [-3.23, 0.0, 14.88], [-3.23, 3.23, 14.88], [-4.85, 2.6, 15.81], [-4.85, 0.63, 15.81], [-4.85, 0.0, 17.68], [-4.85, 3.23, 17.68], [-3.23, 2.6, 18.61], [-3.23, 0.63, 18.61], [-3.23, 0.0, 20.48], [-3.23, 3.23, 20.48], [-4.85, 2.6, 21.41], [-4.85, 0.63, 21.41], [-4.86, 0.05, 23.29], [-4.85, 3.27, 23.26], [-6.51, 2.63, 24.1], [-6.51, 0.67, 24.15], [-3.12, 0.18, 25.98], [-3.07, 3.41, 25.89], [-4.84, 3.06, 26.57], [-4.79, 1.08, 26.55], [-1.62, 5.03, 6.84], [-1.62, 3.22, 6.52], [-0.0, 2.61, 7.32], [-0.01, 0.64, 7.45], [-0.0, 5.19, 9.35], [-0.0, 3.23, 9.28], [-1.62, 2.62, 10.19], [-1.62, 0.64, 10.22], [-1.62, 0.0, 12.08], [-1.62, 3.23, 12.08], [0.0, 2.6, 13.01], [0.0, 0.63, 13.01], [0.0, 0.0, 14.88], [0.0, 3.23, 14.88], [-1.62, 2.6, 15.81], [-1.62, 0.63, 15.81], [-1.62, 0.0, 17.68], [-1.62, 3.23, 17.68], [0.0, 2.6, 18.61], [0.0, 0.63, 18.61], [0.0, 0.0, 20.48], [0.0, 3.23, 20.48], [-1.62, 2.6, 21.41], [-1.62, 0.63, 21.41], [-1.55, 5.19, 23.26], [-1.52, 3.23, 23.26], [-3.19, 2.64, 24.08], [-3.18, 0.68, 24.1], [-0.02, 5.09, 26.21], [-9.69, 3.09, 26.28], [-1.72, 2.66, 27.08], [-1.63, 0.54, 27.25], [-8.09, 5.03, 6.84], [-8.08, 3.22, 6.52], [-6.47, 2.61, 7.32], [-6.47, 0.64, 7.45], [-6.47, 5.19, 9.35], [-6.47, 3.23, 9.28], [-8.08, 2.62, 10.19], [-8.08, 0.64, 10.22], [-8.08, 0.0, 12.08], [-8.08, 3.23, 12.08], [-6.46, 2.6, 13.01], [-6.46, 0.63, 13.01], [-6.46, 0.0, 14.88], [-6.46, 3.23, 14.88], [-8.08, 2.6, 15.81], [-8.08, 0.63, 15.81], [-8.08, 0.0, 17.68], [-8.08, 3.23, 17.68], [-6.46, 2.6, 18.61], [-6.46, 0.63, 18.61], [-6.46, 0.0, 20.48], [-6.46, 3.23, 20.48], [-8.08, 2.6, 21.41], [-8.08, 0.63, 21.41], [-8.14, -0.0, 23.29], [-8.17, 3.23, 23.27], [-9.7, 2.57, 24.34], [-0.02, 0.58, 24.34], [-6.54, 0.14, 26.07], [-6.62, 3.37, 25.91], [-7.94, 2.39, 26.99], [-8.15, 0.47, 27.11], [-5.47, 1.65, 47.29], [-3.76, 4.28, 46.78], [-5.86, 3.63, 46.77], [-7.87, 4.81, 46.63], [-8.99, 3.45, 45.82], [-4.24, 0.88, 46.04], [-0.82, 2.19, 45.57], [-2.54, 3.55, 45.08], [-7.26, 2.76, 45.08], [-5.58, 5.1, 44.84], [-4.42, 2.49, 44.67], [-2.74, 0.39, 44.53], [-7.6, 0.67, 44.61], [-9.6, 4.61, 44.32], [-0.99, 1.09, 43.75], [-5.86, 3.49, 43.6], [-2.05, 2.66, 43.02], [-3.98, 1.09, 42.78], [-8.88, 1.69, 42.85], [-7.33, 4.54, 42.56], [-6.02, 1.94, 42.33], [-4.44, 4.23, 42.23], [-9.38, 3.74, 42.16], [-1.57, 0.06, 41.92], [-2.67, 3.6, 41.32], [-7.51, 1.0, 41.32], [-3.74, 1.97, 40.7], [-5.68, 3.47, 40.46], [-0.88, 2.93, 40.38], [-8.98, 0.04, 40.18], [-7.72, 2.62, 40.08], [-6.09, 0.35, 39.9], [-1.32, 0.86, 39.8], [-3.26, 4.55, 39.56], [-4.34, 1.0, 38.95], [-9.19, 3.6, 38.95], [-5.42, 2.64, 38.33], [-7.35, 1.13, 38.09], [-2.58, 1.64, 38.0], [-0.95, 4.58, 37.81], [-9.39, 1.95, 37.72], [-7.79, 4.26, 37.51], [-2.99, 3.72, 37.43], [-4.93, 0.02, 37.2], [-6.01, 3.6, 36.57], [-1.16, 1.0, 36.58], [-7.08, 1.97, 35.96], [-9.03, 3.47, 35.72], [-4.23, 2.93, 35.64], [-2.63, 0.04, 35.43], [-1.37, 2.62, 35.34], [-9.44, 0.35, 35.15], [-4.67, 0.86, 35.06], [-6.6, 4.55, 34.82], [-7.68, 1.0, 34.2], [-2.84, 3.6, 34.2], [-8.72, 2.67, 33.58], [-0.94, 1.13, 33.3], [-5.92, 1.6, 33.27], [-4.3, 4.54, 33.12], [-3.03, 1.94, 32.95], [-1.44, 4.23, 32.74], [-6.38, 3.69, 32.74], [-8.34, 0.1, 32.46], [-9.38, 3.67, 31.76], [-4.49, 0.93, 31.89], [-0.67, 1.97, 31.04], [-2.66, 3.33, 30.92], [-7.64, 3.02, 30.98], [-6.0, 0.06, 30.72], [-4.78, 2.61, 30.76], [-3.09, 0.26, 30.37], [-8.05, 0.97, 30.31], [-0.1, 4.7, 30.01], [-1.44, 0.79, 29.33], [-6.13, 3.54, 29.62], [-2.5, 2.49, 28.86], [-4.61, 1.03, 28.74], [-6.74, 1.92, 28.68], [-4.89, 4.11, 28.23]], "largest_force_eV_per_A": 0.057}, "notes_on_the_results": {"warnings": ["In the slab of GdScO₃, the elements' potentials have shifted from the bulk's by amounts that differ by 0.34 eV, and their mean places its edges.", "GdScO₃'s bare levels, and so the dipole, are those of its partly filled plane, and may be far from a real surface's. So may the line-up, where the crystals hardly bond."]}, "run_times": ["structure search with the learned potential PET-MAD and D3 (176 atoms): 280 s on 16 vCPUs (Intel Xeon).", "r²SCAN+rVV10 potentials and edges of a bulk crystal in our DFT code (4 atoms): 4 s on 16 vCPUs (AMD EPYC).", "HSE06 band edges of a bulk crystal in our DFT code (4 atoms): 13 s on 16 vCPUs (Intel Xeon).", "r²SCAN+rVV10 potentials and edges of a bulk crystal in our DFT code (20 atoms): 10 s on 16 vCPUs (AMD EPYC).", "HSE06 band edges of a bulk crystal in our DFT code (20 atoms): 62 s on 60 vCPUs (AMD EPYC).", "r²SCAN+rVV10 relaxation of a slab in our DFT code, 4 runs (80 to 176 atoms): 266 to 4,147 s each on 16 vCPUs (AMD EPYC, Intel Xeon).", "r²SCAN+rVV10 single point of a slab in our DFT code, 4 runs (80 to 176 atoms): 90 to 1,102 s each on 16 vCPUs (AMD EPYC, Intel Xeon).", "r²SCAN+rVV10 relaxation of a slab in our DFT code (96 atoms): 46 s on 16 vCPUs (Intel Xeon).", "r²SCAN+rVV10 single point of a slab in our DFT code (96 atoms): 36 s on 16 vCPUs (AMD EPYC)."]}